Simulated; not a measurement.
{"formula": "Sr4N2AtBr", "space_group": "R-3m", "property": "orbital make-up of the electronic states", "method": {"name": "r²SCAN+rVV10, with Löwdin's projections of the states", "program": "our DFT code", "known_error": "In our tests on 61 crystals, our DFT code and VASP agreed within 0.05 eV on a centre and 1 point on a share nine times in ten, but another choice of orbitals often changes a share by 10 to 60% of itself, and typically moves a centre by 0.1 eV, or by 0.3 for an early metal's d and 0.7 for a metal's p."}, "notes": ["Our DFT code projects the states on free atoms' orbitals, made orthogonal by Löwdin's method, and our own script averages over energy, so counts and shares are approximate.", "A shell's centre is the mean energy of the middle 80% of its filled states, over all its element's atoms, and its marks are the means around their 10% and 90% points. Its count includes its share of the bonds, so a formally empty shell has one too.", "What a shell has below the lowest energy that is counted, as in the 2s bands of N, O and F, is left out, so its count can be short.", "Energies are from the valence-band top, and states are counted down to −12 eV. A shell may have gaps between its marks, so its centre is a mean and needn't be a level. Weight in a distant band can pull a mark far out, and the centre too.", "The shares of the highest filled and the lowest empty state are means over any states that are degenerate with them. Those within 0.3 eV can differ, since a flatter band nearby can outweigh that state.", "The rest of the states lies in shells that aren't named, such as most elements' outer s, or in no orbital, as between the atoms. At the lowest empty state it is so large that the named shells are a poor description. Most metals' empty p shells aren't projected on, so their neighbours' counts and shares take in part of that weight.", "The empty d shell of Sr is projected on for the shares, and not for the counts.", "The d shell of Sr is wide enough to take in part of the neighbours' states, so its weight in the filled states can be too high.", "These states are calculated without spin–orbit coupling, which would split At 6p and Br 4p.", "The remaining notes are on the crystal's structure and ground state.", "Nearly all the compounds of At from which the hull is built are copies of like elements' compounds, so a missing competing phase is likelier than usual.", "Spin–orbit coupling, left out unless a result names it, is strong in At. In our r²SCAN tests it raised four astatides' formation energies by 0.2 eV per At atom, lowered KAtF₄'s by as much, and narrowed the astatides' gaps by up to 0.9 eV.", "The gap in r²SCAN+rVV10 is typically 20 to 30% too narrow, by our tests.", "With spin–orbit coupling a gap in r²SCAN+rVV10 is usually too narrow, so it needn't be nearer the real one than the gap without."], "values": {"filled_shells": {"N 2p": {"electrons_per_atom": 4.8, "centre_eV": -0.33, "lower_mark_eV": -0.8, "upper_mark_eV": 0.0}, "At 6p": {"electrons_per_atom": 5.7, "centre_eV": -2.83, "lower_mark_eV": -4.0, "upper_mark_eV": -1.2}, "Br 4p": {"electrons_per_atom": 5.7, "centre_eV": -4.28, "lower_mark_eV": -4.9, "upper_mark_eV": -3.5}}, "shares_within_0.3_eV_of_the_valence_band_top_percent": {"N 2p": 75, "Sr 4d": 19, "At 6p": 1, "the rest": 5}, "shares_within_0.3_eV_of_the_conduction_band_bottom_percent": {"Sr 4d": 85, "N 2p": 1, "the rest": 14}, "shares_of_the_highest_filled_state_percent": {"N 2p": 82, "Sr 4d": 11, "the rest": 6}, "shares_of_the_lowest_empty_state_percent": {"Sr 4d": 3, "the rest": 97}}, "structure": {"cell": {"a": 3.975, "c": 45.403}, "sites": [["Sr", "6c", 0, 0, 0.1163], ["Sr", "6c", 0, 0, 0.3916], ["N", "6c", 0, 0, 0.246], ["At", "3a", 0, 0, 0], ["Br", "3b", 0, 0, 0.5]], "relaxed_in": "r²SCAN+rVV10", "starting_structure": "a guess, made by putting other elements into another crystal's structure, with its cell estimated from like compounds, by learned potentials and a fit to DFT's volumes"}, "ground_state": {"method": "r²SCAN+rVV10", "program": "our DFT code", "energy_above_hull_meV_per_atom": 4, "magnetic_order": "none"}, "run_times": {"this_property": ["Our DFT code, r²SCAN+rVV10 single point with density of states, 2 runs (8 atoms, 7×7×7 k-mesh, 16×16×16 k-mesh for the density of states): 38 to 39 s each on 16 vCPUs (Intel Xeon).", "Of these, the runs added for the analysis of the shells (methods run: r²SCAN+rVV10) used 10 vCPU-minutes.", "Of these, the runs added for the analysis of the band edges (methods run: r²SCAN+rVV10) used 10 vCPU-minutes.", "A calculation may also rest on runs that weren't added for it."]}}